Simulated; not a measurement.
{"formula": "Fr3RbHg2F9", "space_group": "P-3m1", "property": "relaxed structure and formation energy", "method": {"name": "r²SCAN", "program": "dft", "known_error": "On oxides and halides in our tests, it missed measured formation enthalpies by 0.07 eV per atom and volumes by 1% on average."}, "notes": ["A learned potential took the relaxation's first steps, and DFT finished it. No distortion of lower symmetry was looked for, except any that an order of spins or orbitals brings, so the crystal may be unstable against one.", "The values with spin–orbit coupling rest on a further run, with no atom moved and the spins started along c. All the others leave it out.", "The hull is built from a list of measured and predicted phases of these elements, in the same method. Most of those were relaxed by a learned potential and then loosely by DFT, which in a few left the potential's cell as it was.", "The states at the Fermi level are averaged over about 0.1 eV.", "A label such as Fr1 counts that element's sites, in the structure's order.", "Our list of phases has no other structure of this formula, so none was compared.", "Nearly all the compounds of Fr from which the hull is built are copies of like elements' compounds, so a missing competing phase is likelier than usual.", "Francium has no stable isotope, so this crystal is radioactive.", "Without a U, r²SCAN can turn an insulating oxide or halide with moments into a metal.", "r²SCAN can give a metal moments that are too large, or that the real one lacks, and can choose the wrong order."], "caution": "Some of these results are doubtful; see the notes after them.", "structure": {"cell": {"a": 6.67, "c": 8.252}, "sites": [["Fr", "1a", 0, 0, 0], ["Fr", "2d", "1/3", "2/3", 0.3413], ["Rb", "1b", 0, 0, 0.5], ["Hg", "2d", "1/3", "2/3", 0.8513], ["F", "3e", 0.5, 0, 0], ["F", "6i", 0.1791, 0.8209, 0.6972]], "relaxed_in": "r²SCAN", "before_relaxation": {"source": "a guess, made by putting other elements into another crystal's structure, with its cell estimated from like compounds, by learned potentials and a fit to DFT's volumes", "space_group": "P-3m1", "cell": {"a": 6.694, "c": 8.385}, "sites": [["Fr", "1a", 0, 0, 0], ["Fr", "2d", "1/3", "2/3", 0.3377], ["Rb", "1b", 0, 0, 0.5], ["Hg", "2d", "1/3", "2/3", 0.849], ["F", "3e", 0.5, 0, 0], ["F", "6i", 0.1777, 0.8223, 0.6966]]}}, "values": {"formation_energy_eV_per_atom": -2.264, "energy_above_hull_meV_per_atom": 9, "band_gap_eV": 0.0, "states_at_fermi_level_per_eV_per_atom": 0.2, "unenhanced_sommerfeld_coefficient_mJ_per_K2_per_mol_of_atoms": 0.47, "density_g_per_cm3": 6.93, "volume_Å3_per_atom": 21.2, "magnetic_order": "ferromagnetic", "kind_of_order_is_decided_in_this_method": false, "net_moment_μB_per_formula_unit": 1.0, "formation_energy_with_spin_orbit_eV_per_atom": -2.263, "band_gap_with_spin_orbit_eV": 0.0, "states_at_fermi_level_with_spin_orbit_per_eV_per_atom": 0.21, "dimensions_of_bonding": 3, "is_polar": false, "nearest_neighbours_Å": {"Hg–F": 2.19, "Rb–F": 2.63, "Fr–F": 3.24}, "neighbours": {"Fr1": "12 F (6 at 3.24 and 6 at 3.33 Å) [FrF₁₂ cuboctahedron]", "Fr2": "12 F (6 at 3.35, 3 at 3.41 and 3 at 3.44 Å) [FrF₁₂ cuboctahedron]", "Rb": "6 F at 2.63 Å [RbF₆ octahedron, angles 86 to 94°]", "Hg": "6 F (3 at 2.19 and 3 at 2.28 Å) [HgF₆ octahedron]", "F1": "2 Hg at 2.28 Å (180° apart) and 4 Fr (2 at 3.33 and 2 at 3.41 Å)", "F2": "1 Hg at 2.19 Å, 1 Rb at 2.63 Å and 4 Fr (1 at 3.24, 2 at 3.35 and 1 at 3.44 Å)"}, "lowest_mixture_of_other_formulas": [{"formula": "Fr4RbHg3F12", "space_group": "Im-3m", "share_of_atoms": 0.667, "formation_energy_eV_per_atom": -2.256, "structure_is_by_analogy": true}, {"formula": "Fr2RbHgF6", "space_group": "Fm-3m", "share_of_atoms": 0.333, "formation_energy_eV_per_atom": -2.307, "structure_is_by_analogy": true}], "energy_above_that_mixture_meV_per_atom": 9}, "notes_on_the_results": {"notes": ["Through its 6 F, Hg shares corners with 3 Hg (Hg–F–Hg 180°). That count leaves out Fr and Rb.", "The formation energy is relative to bcc Fr (a calculated form, as the solid has never been made), bcc Rb, solid Hg and F₂ molecules.", "The relaxed crystal is itself among the listed phases, one built by analogy with a form of Cs₃RbHg₂F₉.", "The magnetic order is undecided, since the lowest states are too close to rank with confidence.", "The Hg ions lie on a symmetry axis and, by a rough count from the net moment, may have their d level partly filled, and no run started from a Jahn–Teller distortion that alternates from ion to ion. So r²SCAN could have missed a gap that needs such a distortion, or an order of the orbitals or charges.", "Its Fermi level lies about 0.2 eV below a gap of about 2.6 eV, with 1 hole between them for every 15 atoms."]}, "run_times": {"relaxation_and_ground_state": ["The learned potential PET-MAD, first guess at the structure, which DFT may not use (15 atoms): 14 s on 4 vCPUs (AMD EPYC).", "r²SCAN single point, 4 runs (15 atoms): from 26 s (100 k-points, light settings) to 2.8 min (100 k-points, spin-polarised, light settings) on 4 vCPUs (Intel Xeon), summing to 4.6 min.", "r²SCAN single point, 9 runs (spin-polarised): from 10 s (15 atoms, 144 k-points, light settings) to 72 s (30 atoms, 50 k-points, light settings) on 16 vCPUs, summing to 6.5 min.", "r²SCAN relaxation (15 atoms, 144 k-points, spin-polarised, 6 steps): 2.1 min on 16 vCPUs (Intel Xeon).", "r²SCAN single point with band energies, 3 runs (15 atoms, 288 k-points, spin-polarised): from 33 s (bands at 23 k-points) to 99 s (bands at 104 k-points) on 16 vCPUs, summing to 3.1 min.", "r²SCAN single point with density of states (15 atoms, 72 k-points, 576-point k-mesh for the density of states, spin-polarised): 47 s on 16 vCPUs (Intel Xeon).", "r²SCAN+SOC single point with density of states (15 atoms, 72 k-points, 576-point k-mesh for the density of states): 5.3 min on 16 vCPUs (Intel Xeon).", "Together these used 5.1 vCPU-hours."]}}